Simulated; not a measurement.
{"formula": "RaMgS2", "space_group": "Pmmn", "property": "Bader charges", "method": {"name": "r²SCAN+rVV10, with Bader's analysis of the density", "program": "our DFT code", "known_error": "In our tests on over 100 crystals, our DFT code's and VASP's mean charges of an element differed by 0.01 e in the median, and by about 0.3 e at most, in perchlorates, where our DFT code's match a calculation with all the electrons."}, "notes": ["Sites are numbered by element in the order of the structure's list, and are given only where an element's atoms differ by 0.05 e or more.", "A Bader charge is not an oxidation state: in a salt it's usually smaller, and in an alloy it also counts how the atoms share the space.", "Our own script averages the atoms' charges, and gives any maximum of the density on a bond between two like atoms of a non-metal or metalloid to those atoms.", "The values leave out spin–orbit coupling.", "The remaining notes are on the crystal's structure and ground state.", "Nearly all the compounds of Ra from which the hull is built are copies of like elements' compounds, so a missing competing phase is likelier than usual.", "The gap in r²SCAN+rVV10 is typically 20 to 30% too narrow, by our tests."], "structure": {"origin_choice": 2, "cell": {"a": 4.374, "b": 5.07, "c": 9.525}, "sites": [["Ra", "2a", 0.25, 0.25, 0.18], ["Mg", "2a", 0.25, 0.25, 0.5864], ["S", "2a", 0.25, 0.25, 0.8445], ["S", "2b", 0.25, 0.75, 0.5487]], "relaxed_in": "r²SCAN+rVV10", "starting_structure": "a guess, made by putting other elements into another crystal's structure, with its cell estimated from like compounds, by learned potentials and a fit to DFT's volumes"}, "values": {"mean_charges_e": {"Ra": 1.52, "Mg": 1.68, "S": -1.6}, "charges_of_unlike_sites_e": {"S1": -1.55, "S2": -1.66}, "mean_basin_volumes_Å3": {"Ra": 31.1, "Mg": 5.9, "S": 34.3}}, "ground_state": {"method": "r²SCAN+rVV10", "program": "our DFT code", "energy_above_hull_meV_per_atom": 3, "magnetic_order": "none"}, "run_times": {"this_property": ["Our DFT code, r²SCAN+rVV10 single point with Bader charges (8 atoms, 180 k-points): 35 s on 4 vCPUs (Intel Xeon)."]}}